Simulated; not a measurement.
{"material": "P6/mmm ThIr₅(10-10) on P-1 HfZrO₄(101) [baddeleyite (-101)]", "family": "metals on semiconductors and insulators", "design": {"substrate": "HfZrO4", "film": "ThIr5", "fit": 1}, "method": "One abrupt interface between two stoichiometric slabs in vacuum, at 0 K, with the film strained to the substrate. Indices are on the axes of each space group's standard setting. Each crystal was relaxed beforehand in r²SCAN+rVV10 in VASP. The learned potential PET-MAD ranked its faces and endings, and with D3 chose the arrangement, and but for magnetic metals and some other magnets set the film's thinning and inner displacements and each slab's far face, which DFT holds as they are. r²SCAN+rVV10 in our DFT code (PAW, 480 eV, dipole correction) relaxed up to 6 Å on each side of the interface, and the same atoms of each slab alone, for up to three pairs of endings. The values are those of the pair with the highest work of separation less the cost of its two cuts, which is the potential's less what the bare slabs gain in DFT. Band edges are those of the unstrained bulk crystals in HSE06, plus any spin–orbit shift from r²SCAN in VASP, lined up by the atoms' potentials in each slab's middle, and followed to the interface along any field there.", "check_against_measurements": {"summary": "The barriers were compared with published measurements on 249 pairs, whatever face was measured and with a pair's two barriers related by its measured gap, and were 0.45 eV off for electrons and 0.53 for holes (root mean square), with the largest misses on wide gaps. Their differences between two substrates under one metal beat predicting none, though for electrons only narrowly without the gaps of over 5 eV, but those between two metals on one substrate didn't: they were 0.44 eV off against 0.38, though 70% of those measured at 0.2 eV or more had the right sign. The works were compared with those of 62 pairs, mostly from liquid drops on ceramics or glass and then raised by 28% (the median by which the solid metals' calculated surface energies exceed their liquids' measured surface tensions), and were 0.76 J/m² too high on average, most of all on nitrides, SiC and diamond, and their differences were worse than predicting none (1.04 against 0.54 J/m²). The dipole is unchecked. Where two metals' barriers were calculated to differ by 0.65 eV or more, the measured difference was typically a third of that, so a ranking of metals is the calculation's, and may not hold in real contacts. The 25 electron barriers that were calculated at 0.6 eV or less, with 1.5 eV or more for holes, were 0.5 eV too low on average. About a fifth of the library was added after this comparison: most of its magnets, ordered alloys and semimetals, every crystal of over 24 atoms, and those with Pr, Nd or a noble gas. Eleven electron barriers with those metals, seven of them Cr's, were then 0.77 eV off, or 0.43 without Cr on BN, which was 2.2 eV too low. Three more were stopped unfinished.", "properties": {"electron barrier": {"bar": "missed, with an error in a change of substrate of 0.63 eV, against a bar of 0.40 and 1.31 for predicting no change", "least_change_taken_as_resolved": "0.65 eV"}, "hole barrier": {"bar": "missed, with an error in a change of substrate of 0.80 eV, against a bar of 0.40 and 1.71 for predicting no change", "least_change_taken_as_resolved": "0.8 eV"}}, "failed": {"a barrier's change between two metals on one substrate": "an error of 0.44 eV, against a bar of 0.40 and 0.38 for predicting no change", "work of separation": "an error in a change of 1.04 J/m², against a bar of 0.45 and 0.54 for predicting no change"}}, "known_limit": "Against measurements of liquid metals on crystals with a gap, this method's works of separation did worse than predicting no change. They are those of ideal, clean faces, and can be many times the measured ones, above all on diamond, SiC and nitrides.", "warnings": ["Under this face, HfZrO₄'s ordered cell has planes with unlike shares of Hf and Zr, where a random alloy's are alike. So its bare levels and the values belong to this ordering and ending, and needn't be the alloy's.", "HfZrO₄ is a small ordered cell, which stands for a crystal whose mixed atoms are usually disordered. Its gap and band edges may differ from a random one's by a few tenths of an eV.", "Nothing tests how far the two crystals would react in time, or whether this interface could be grown. Other faces, endings or oxygen contents can give very different values."], "caution": "Some of these results are doubtful; see the notes after them.", "substrate": {"formula": "HfZrO4", "space_group": "P-1", "lattice_lengths_A": [5.118, 5.194, 5.295], "face": "(101)", "cells_in_the_ending": 1, "outer_planes_before_relaxing": "O, HfO at 0.7 Å, HfO at 1.1 Å, O₂ at 1.9 Å (the cut goes through a plane of O₂, and leaves it partly filled, with O)", "on_the_relaxed_bare_face": "each element's outermost atom lies at a depth of 0.0 Å for O, 1.0 Å for Hf and 2.6 Å for Zr", "hse06_gap_eV": 5.37, "r2scan_rvv10_gap_without_spin_orbit_coupling_eV": 4.29, "spin_orbit_coupling_included": true, "bare_ionisation_energy_eV": 7.6, "bare_electron_affinity_eV": 2.23}, "film": {"formula": "ThIr5", "space_group": "P6/mmm", "lattice_lengths_A": [5.281, 5.281, 4.333], "face": "(10-10)", "cells_in_the_ending": 1, "outer_planes_before_relaxing": "ThIr, Ir at 1.5 Å, Ir₂ at 2.3 Å", "on_the_relaxed_bare_face": "each element's outermost atom lies at a depth of 0.0 Å for Ir and 0.3 Å for Th", "note": "The lattice lengths are the unstrained crystal's, and the bare levels the strained film's.", "bare_work_function_eV": 3.36}, "fit": "3 cells of ThIr₅(10-10) on 2 of HfZrO₄(101), with [1-210] along [010], in 70.0 Å² and 174 atoms; the film is strained by +3.7% and −1.7% in the plane and −0.9% along its normal", "values": {"electron_barrier_eV": 1.29, "hole_barrier_eV": 4.07, "work_of_separation_J_per_m2": 2.21, "shortest_distance_across_A": 2.17, "interface_dipole_eV": -0.16}, "standard_errors": {"work_of_separation_J_per_m2": 0.02, "electron_barrier_eV": 0.03, "hole_barrier_eV": 0.03, "interface_dipole_eV": 0.03}, "definitions": {"electron_barrier_eV": "The substrate's conduction edge less the Fermi level.", "hole_barrier_eV": "The Fermi level less the substrate's valence edge.", "work_of_separation_J_per_m2": "The energy to part the interface into two relaxed slabs, with the film still strained.", "shortest_distance_across_A": "The shortest distance between an atom of the substrate and one of the film.", "interface_dipole_eV": "How far joining raises the film's levels against the substrate's, from where a common vacuum level puts them.", "standard_errors": "Rough allowances for tied endings, a field in a slab, charge in r²SCAN's bands or a semimetal's gap on the k-mesh. They aren't statistical, and leave out the method's own error."}, "search": ["the learned potential PET-MAD, with D3's dispersion, relaxed 128 placings of 4 pairs of endings, and has a work of separation of 2.38 J/m² for this one", "HfZrO₄ ends, before relaxing and in one cell of its face, in O, HfO at 0.7 Å, HfO at 1.1 Å, O₂ at 1.9 Å (the cut goes through a plane of O₂, and leaves it partly filled, with O)", "ThIr₅ ends, before relaxing and in one cell of its face, in ThIr, Ir at 1.5 Å, Ir₂ at 2.3 Å", "HfZrO₄'s indices are on its ordered cell's axes, and its (101) is the (-101) face of its parent baddeleyite"], "other_endings": ["in the same DFT with HfZrO₄ ending in O, ZrO at 0.7 Å, ZrO at 1.1 Å, O₂ at 1.9 Å (the cut goes through a plane of O₂, and leaves it partly filled, with O), which ranks 0.05 J/m² behind: electron barrier 1.36 eV, hole barrier 4.01 eV, dipole −0.10 eV and work of separation 2.16 J/m², with a bare ionisation energy of 7.47 eV for HfZrO₄ and Ir–O nearest across (its joined cell's furthest atom, of O, moved 0.53 Å; less sure, for a slab that may have changed form)", "in the same DFT with HfZrO₄ ending in O, ZrO at 0.7 Å, ZrO at 1.1 Å, O₂ at 1.9 Å (the cut goes through a plane of O₂, and leaves it partly filled, with O) and ThIr₅ ending in Ir, Ir₂ at 0.8 Å, Ir at 1.5 Å, which ranks 1.15 J/m² behind: electron barrier 2.47 eV, hole barrier 2.90 eV, dipole +1.09 eV and work of separation 1.13 J/m², with a bare ionisation energy of 7.47 eV for HfZrO₄, a bare work function of 5.65 eV for ThIr₅ and Ir–O nearest across (its joined cell's furthest atom, of Ir, moved 0.56 Å)", "another pair of endings ties with the first, in this ranking or in the potential's alone, so its values could have come first"], "bonding": "shortest distance across 2.17 Å (Ir–O, the film's atom first); contacts within 1.17 times their covalent radii and 0.7 Å of both atoms' shortest: Ir–O 2.9 per nm² at 2.17 Å, Th–O 7.1 per nm² at 2.40–3.07 Å, Ir–Hf 5.7 per nm² at 2.52–3.30 Å", "structure": {"cell_A": [[5.194, 0.0, 0.0], [0.002, 13.476, 0.0], [0.0, 0.0, 46.08]], "symbols": "O Zr O O Zr O O Hf O O Hf O O Zr O O Zr O O Hf O O Hf O O Zr O O Zr O O Hf O O Hf O O Zr O O Zr O O Hf O O Hf O O Zr O O Zr O O Hf O O Hf O O Zr O O Zr O O Hf O O Hf O O Zr O O Zr O O Hf O O Hf O O Zr O O Zr O O Hf O O Hf O O Zr O O Zr O O Hf O O Hf O O Zr O O Zr O O Hf O O Hf O Ir Ir Ir Ir Th Ir Ir Ir Ir Ir Th Ir Ir Ir Ir Ir Th Ir Ir Ir Ir Ir Th Ir Ir Ir Ir Ir Th Ir Ir Ir Ir Ir Th Ir Ir Ir Ir Ir Th Ir Ir Ir Ir Ir Th Ir Ir Ir Ir Ir Th Ir", "substrate_atoms": 120, "positions_from_the_learned_potential_A": [[4.85, 0.86, 6.58], [5.08, 5.8, 7.53], [4.02, 3.84, 7.5], [1.3, 4.19, 7.72], [0.15, 2.32, 7.9], [1.01, 0.34, 8.57], [3.56, 6.02, 8.76], [2.81, 4.04, 9.2], [3.92, 2.04, 9.41], [1.41, 2.52, 9.74], [2.45, 0.57, 9.95], [1.79, 5.34, 10.48], [4.36, 4.21, 10.67], [5.02, 2.32, 11.34], [3.99, 0.32, 11.49], [1.32, 0.79, 11.74], [0.27, 5.52, 11.84], [0.92, 3.59, 12.51], [3.5, 2.49, 12.7], [2.85, 0.53, 13.32], [3.89, 5.29, 13.46], [1.4, 5.77, 13.72], [2.43, 3.79, 13.87], [1.78, 1.84, 14.48], [4.37, 0.73, 14.67], [5.01, 5.52, 15.31], [3.96, 3.54, 15.45], [1.31, 4.02, 15.7], [0.26, 2.03, 15.84], [0.9, 0.09, 16.48], [3.49, 5.72, 16.67], [2.84, 3.77, 17.28], [3.88, 1.78, 17.43], [1.38, 2.27, 17.69], [2.42, 0.28, 17.83], [1.77, 5.07, 18.45], [4.35, 3.96, 18.64], [5.0, 2.02, 19.28], [3.95, 0.03, 19.42], [1.3, 0.51, 19.66], [0.25, 5.27, 19.8], [0.89, 3.32, 20.45], [3.48, 2.21, 20.64], [2.8, 0.27, 21.23], [3.87, 5.03, 21.44], [1.36, 5.5, 21.68], [2.39, 3.52, 21.79], [1.65, 1.6, 22.35], [4.1, 0.4, 22.89], [5.01, 5.24, 23.25], [3.95, 3.29, 23.41], [1.33, 3.77, 23.68], [0.23, 1.76, 23.79], [1.0, 6.62, 24.33], [3.83, 5.34, 25.0], [2.78, 3.45, 25.26], [3.97, 1.65, 25.52], [1.36, 1.93, 25.57], [2.58, 0.07, 25.49], [1.55, 4.93, 26.33], [4.85, 7.59, 6.58], [5.08, 12.54, 7.53], [4.02, 10.57, 7.5], [1.3, 10.93, 7.72], [0.15, 9.06, 7.9], [1.02, 7.08, 8.57], [3.56, 12.76, 8.76], [2.81, 10.78, 9.2], [3.92, 8.78, 9.41], [1.41, 9.25, 9.74], [2.45, 7.31, 9.95], [1.79, 12.08, 10.48], [4.36, 10.95, 10.67], [5.03, 9.06, 11.34], [3.99, 7.06, 11.49], [1.32, 7.52, 11.74], [0.27, 12.26, 11.84], [0.92, 10.33, 12.51], [3.5, 9.22, 12.7], [2.85, 7.27, 13.32], [3.89, 12.03, 13.46], [1.4, 12.51, 13.72], [2.43, 10.53, 13.87], [1.78, 8.58, 14.48], [4.37, 7.47, 14.67], [5.01, 12.26, 15.31], [3.96, 10.28, 15.45], [1.31, 10.75, 15.7], [0.26, 8.77, 15.84], [0.9, 6.83, 16.48], [3.49, 12.46, 16.67], [2.84, 10.5, 17.28], [3.88, 8.52, 17.43], [1.38, 9.01, 17.69], [2.42, 7.02, 17.83], [1.77, 11.81, 18.45], [4.36, 10.7, 18.64], [5.0, 8.75, 19.28], [3.95, 6.77, 19.42], [1.3, 7.25, 19.66], [0.25, 12.01, 19.8], [0.89, 10.06, 20.45], [3.48, 8.95, 20.64], [2.81, 7.01, 21.24], [3.87, 11.8, 21.41], [1.35, 12.24, 21.67], [2.41, 10.25, 21.77], [1.71, 8.33, 22.38], [4.25, 7.16, 22.73], [5.0, 11.98, 23.23], [3.95, 10.06, 23.34], [1.34, 10.47, 23.68], [0.22, 8.52, 23.82], [1.03, 13.29, 24.24], [3.85, 11.98, 25.0], [2.76, 10.18, 25.18], [3.82, 8.36, 25.22], [1.28, 8.82, 25.78], [2.53, 6.78, 25.59], [1.63, 11.58, 26.3], [5.15, 5.39, 39.5], [1.24, 7.63, 38.89], [3.89, 7.62, 38.86], [2.56, 5.4, 38.97], [0.09, 5.86, 36.74], [2.56, 8.43, 36.78], [2.7, 6.13, 35.28], [4.15, 8.34, 34.74], [1.55, 8.35, 34.33], [0.13, 6.09, 33.78], [2.74, 6.15, 32.31], [5.11, 8.36, 32.25], [0.13, 6.09, 30.85], [1.53, 8.36, 30.21], [4.14, 8.29, 29.73], [2.74, 6.09, 29.25], [0.15, 5.9, 27.99], [2.45, 8.3, 27.76], [5.15, 9.88, 39.5], [1.24, 12.12, 38.89], [3.89, 12.12, 38.86], [2.57, 9.89, 38.97], [0.09, 10.36, 36.74], [2.56, 12.92, 36.78], [2.7, 10.62, 35.28], [4.15, 12.83, 34.74], [1.55, 12.84, 34.33], [0.13, 10.58, 33.78], [2.72, 10.51, 32.31], [5.07, 12.83, 32.27], [0.08, 10.6, 30.76], [1.61, 12.82, 30.36], [4.2, 12.89, 29.73], [2.84, 10.58, 29.25], [0.29, 10.45, 27.86], [2.37, 12.79, 27.89], [5.15, 0.9, 39.5], [1.24, 3.14, 38.89], [3.89, 3.13, 38.86], [2.56, 0.91, 38.97], [0.09, 1.37, 36.74], [2.56, 3.94, 36.78], [2.7, 1.63, 35.28], [4.15, 3.85, 34.74], [1.55, 3.86, 34.33], [0.13, 1.6, 33.78], [2.76, 1.64, 32.28], [5.11, 3.84, 32.3], [0.19, 1.59, 30.78], [1.6, 3.86, 30.3], [4.21, 3.79, 29.82], [2.69, 1.62, 29.13], [0.08, 1.72, 27.74], [2.64, 3.89, 27.83]], "relaxed_positions_A": [[4.85, 0.86, 6.58], [5.08, 5.8, 7.53], [4.02, 3.84, 7.5], [1.3, 4.19, 7.72], [0.15, 2.32, 7.9], [1.01, 0.34, 8.57], [3.56, 6.02, 8.76], [2.81, 4.04, 9.2], [3.92, 2.04, 9.41], [1.41, 2.52, 9.74], [2.45, 0.57, 9.95], [1.79, 5.34, 10.48], [4.36, 4.21, 10.67], [5.02, 2.32, 11.34], [3.99, 0.32, 11.49], [1.32, 0.79, 11.74], [0.27, 5.52, 11.84], [0.92, 3.59, 12.51], [3.5, 2.49, 12.7], [2.85, 0.53, 13.32], [3.89, 5.29, 13.46], [1.4, 5.77, 13.72], [2.43, 3.79, 13.87], [1.78, 1.84, 14.48], [4.37, 0.73, 14.67], [5.01, 5.52, 15.31], [3.96, 3.54, 15.45], [1.31, 4.02, 15.7], [0.26, 2.03, 15.84], [0.9, 0.09, 16.48], [3.49, 5.72, 16.67], [2.84, 3.77, 17.28], [3.88, 1.78, 17.43], [1.38, 2.27, 17.69], [2.42, 0.28, 17.83], [1.77, 5.07, 18.45], [4.35, 3.96, 18.64], [5.0, 2.02, 19.28], [3.95, 0.03, 19.42], [1.3, 0.51, 19.66], [0.25, 5.27, 19.8], [0.89, 3.32, 20.45], [3.48, 2.21, 20.64], [2.82, 0.28, 21.26], [3.87, 5.02, 21.42], [1.36, 5.5, 21.66], [2.4, 3.51, 21.82], [1.69, 1.59, 22.37], [4.19, 0.43, 22.79], [5.0, 5.23, 23.26], [3.94, 3.29, 23.41], [1.32, 3.76, 23.69], [0.24, 1.77, 23.85], [0.99, 6.57, 24.31], [3.77, 5.37, 24.92], [2.8, 3.46, 25.3], [3.98, 1.63, 25.49], [1.4, 1.94, 25.6], [2.59, 0.09, 25.55], [1.68, 4.95, 26.39], [4.85, 7.59, 6.58], [5.08, 12.54, 7.53], [4.02, 10.57, 7.5], [1.3, 10.93, 7.72], [0.15, 9.06, 7.9], [1.02, 7.08, 8.57], [3.56, 12.76, 8.76], [2.81, 10.78, 9.2], [3.92, 8.78, 9.41], [1.41, 9.25, 9.74], [2.45, 7.31, 9.95], [1.79, 12.08, 10.48], [4.36, 10.95, 10.67], [5.03, 9.06, 11.34], [3.99, 7.06, 11.49], [1.32, 7.52, 11.74], [0.27, 12.26, 11.84], [0.92, 10.33, 12.51], [3.5, 9.22, 12.7], [2.85, 7.27, 13.32], [3.89, 12.03, 13.46], [1.4, 12.51, 13.72], [2.43, 10.53, 13.87], [1.78, 8.58, 14.48], [4.37, 7.47, 14.67], [5.01, 12.26, 15.31], [3.96, 10.28, 15.45], [1.31, 10.75, 15.7], [0.26, 8.77, 15.84], [0.9, 6.83, 16.48], [3.49, 12.46, 16.67], [2.84, 10.5, 17.28], [3.88, 8.52, 17.43], [1.38, 9.01, 17.69], [2.42, 7.02, 17.83], [1.77, 11.81, 18.45], [4.36, 10.7, 18.64], [5.0, 8.75, 19.28], [3.95, 6.77, 19.42], [1.3, 7.25, 19.66], [0.25, 12.01, 19.8], [0.89, 10.06, 20.45], [3.48, 8.95, 20.64], [2.81, 7.01, 21.27], [3.88, 11.78, 21.4], [1.37, 12.24, 21.64], [2.41, 10.25, 21.78], [1.7, 8.33, 22.37], [4.21, 7.16, 22.75], [5.02, 11.99, 23.24], [3.95, 10.02, 23.33], [1.33, 10.49, 23.65], [0.21, 8.5, 23.84], [1.0, 13.28, 24.29], [3.78, 12.03, 24.87], [2.75, 10.18, 25.16], [3.86, 8.4, 25.37], [1.32, 8.76, 25.6], [2.49, 6.81, 25.63], [1.73, 11.51, 26.36], [5.33, 5.35, 39.68], [1.42, 7.59, 39.07], [4.08, 7.58, 39.04], [2.75, 5.36, 39.15], [0.27, 5.82, 36.92], [2.74, 8.39, 36.96], [2.88, 6.09, 35.46], [4.33, 8.3, 34.92], [1.73, 8.31, 34.51], [0.31, 6.05, 33.96], [2.89, 6.0, 32.47], [5.37, 8.3, 32.4], [0.26, 6.03, 31.01], [1.54, 8.3, 30.09], [4.15, 8.23, 30.08], [2.8, 6.04, 29.43], [0.2, 5.85, 28.14], [2.83, 8.26, 27.85], [5.34, 9.84, 39.68], [1.42, 12.08, 39.07], [4.08, 12.08, 39.04], [2.75, 9.85, 39.15], [0.27, 10.32, 36.92], [2.74, 12.88, 36.96], [2.88, 10.58, 35.46], [4.33, 12.79, 34.92], [1.73, 12.8, 34.51], [0.31, 10.54, 33.96], [2.86, 10.43, 32.44], [5.32, 12.77, 32.42], [0.21, 10.56, 30.93], [1.63, 12.78, 30.33], [4.2, 12.85, 29.98], [2.96, 10.54, 29.4], [0.42, 10.4, 28.03], [2.61, 12.73, 27.92], [5.33, 0.86, 39.68], [1.42, 3.1, 39.07], [4.08, 3.09, 39.04], [2.75, 0.87, 39.15], [0.27, 1.33, 36.92], [2.74, 3.9, 36.96], [2.88, 1.59, 35.46], [4.33, 3.8, 34.92], [1.73, 3.81, 34.51], [0.31, 1.56, 33.96], [2.9, 1.47, 32.42], [5.36, 3.76, 32.43], [0.29, 1.55, 30.93], [1.62, 3.78, 30.29], [4.2, 3.74, 30.07], [2.8, 1.59, 29.24], [0.15, 1.61, 27.89], [2.81, 3.89, 27.91]], "largest_force_eV_per_A": 0.054}, "notes_on_the_results": {"warnings": ["HfZrO₄'s bare levels, and so the dipole, are those of its partly filled plane, and may be far from a real surface's. So may the line-up, where the crystals hardly bond.", "In the joined cell, through much of the slab of ThIr₅, some distances between neighbours have changed by about 0.3 Å beyond any strain, so it may no longer have the structure that is named."]}, "run_times": ["structure search with the learned potential PET-MAD and D3 (174 atoms): 510 s on 16 vCPUs (Intel Xeon).", "r²SCAN+rVV10 potentials and edges of a bulk crystal in our DFT code (12 atoms): 6 s on 16 vCPUs (AMD EPYC).", "HSE06 band edges of a bulk crystal in our DFT code (12 atoms): 9 s on 16 vCPUs (AMD EPYC).", "r²SCAN+rVV10 relaxation of a slab in our DFT code, 7 runs (54 to 174 atoms): 125 to 3,856 s each on 16 vCPUs (AMD EPYC, Intel Xeon).", "r²SCAN+rVV10 single point of a slab in our DFT code, 3 runs (174 atoms): 318 to 394 s each on 60 vCPUs (AMD EPYC, Intel Xeon).", "r²SCAN+rVV10 single point of a slab in our DFT code, 4 runs (54 to 120 atoms): 128 to 347 s each on 16 vCPUs (Intel Xeon)."]}